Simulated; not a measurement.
{"reaction": "Cu(acac)2 + NH2 → Cu(CH3C(O)CHC(CH2)O)(acac) + NH3", "what": "Abstraction in the gas: NH2 takes H from C.", "abbreviations": {"acac": "acetylacetonate, C5H7O2"}, "about": "One reaction of two uncharged molecules in the gas. The first is a precursor for atomic layer or chemical vapour deposition, a fragment of one or the product of its earlier exchanges, and the other a co-reactant, etchant, by-product or radical that it may meet. Such reactions run where doses overlap, and are only analogues of those on a surface. The reaction was listed by rule, so the same pair may react faster in another way, and its molecules may never have been made. Each is taken as a monomer, though some, such as BH3 and many of Al's, dimerise. Formulas show which atoms are joined, and no multiple bonds.", "method": {"program": "PySCF 2.15.1, in Gaussian basis sets with density fitting. Elements beyond Kr have scalar-relativistic core potentials, and lighter ones no relativity.", "search": "The learned potential OrbMol-v2 searched each molecule's shapes, conformers and spins. It sought the path from random guesses with the bonds half made, and by drawing the free molecules together, and followed each saddle down on both sides. Isomers of one complex are taken to interconvert freely.", "structures": "The lowest few forms of each molecule and the lowest path's saddles were relaxed in ωB97X-D3(BJ), in def2-TZVP with def2-SVP on C and H. So were that path's intermediates, and the reactants' complex and the deepest one where the potential binds them by over 34 kJ/mol, in one whole spin. That functional also gave the harmonic vibrations (by finite differences), the dipoles, the Mayer bond orders and the Hirshfeld charges, whose free atoms are spherical, spin-restricted Hartree–Fock ones.", "energies": "Single points on those structures in def2-TZVPD, with no counterpoise correction. ωB97M-V is the main method, and each molecule has the spin that is lowest in it. Open shells are unrestricted, and so is a singlet saddle, pair's complex or molecule with a partly filled d shell, where ωB97X-D3(BJ) finds that lower. Those states were tested for stability only in that functional, from which the others start. The d⁰ molecules of Cr, Ru and Os were tested too, unless a doubt says otherwise, but are taken as open shells only where all four functionals prefer that by 8 kJ/mol or more, since exact exchange favours it. Other singlet molecules are restricted and untested. r²SCAN has no exact exchange, and usually puts barriers too low. Spin–orbit coupling is left out, but for the levels of free O, OH and halogen atoms, which are from separate first-order PBE0 runs in our DFT code.", "thermal_terms": "Ideal gases at 1 bar, of rigid rotors with unscaled harmonic vibrations, each in one conformer. The entropy of modes under about 100 cm⁻¹ is damped by Grimme's formula. All the methods share these terms.", "rates": "Transition-state theory from the free reactants over each saddle, with Eckart's tunnelling. That is in series with their meeting, as hard spheres 5 Å across, and with the products' parting, by detailed balance with such a meeting (or for a single product, with its falling apart at kT/h). They're forward rates, in the limit of high pressure, with any complex in a steady state. An error of 10 kJ/mol changes one eightfold at 300 °C. The shared entropies' error can be tenfold too, and isn't in the spread."}, "known_errors": ["Against measurements on small molecules, ωB97M-V missed three of our five marks. Its reaction enthalpies are off by 7 kJ/mol on average (8%) in 27 cases with no transition metal, which passed, and by 20 (24%) in 14 with one, which missed. Its 16 rates of abstraction are off threefold on average, which passed. Its 12 other rates are off twentyfold, and their changes between like cases by 106%, which missed. The worst are its only two of transition metals: Ti(NMe2)4 with NH3 is ten million times too slow, for no known reason, and Fe(CO)4 with H2, which changes spin, 20,000 times too fast. Its 20 activation energies are off by 7 kJ/mol (42%), which missed. In that order CCSD(T), which lacks that Ti case, is off by 6%, 16%, elevenfold, eightfold and 21%. Four more cases have no calculated rate. Nearly all the rates are of silanes and germanes, and none is of Mo, W, Ru, Rh or Ir, nor of an exchange between centres, a silylation, an addition to an oxo or a transfer of O.", "In 47 random cases with a rate, most of them small, a separate search from other random starts gave one over ten times higher in 1 (2%), by 300,000 times, and over ten times lower in 2.", "DFT refines only the potential's lowest saddle for a stage, unless that fails. "], "molecules": {"Cu(acac)2": {"spin": "doublet", "reacting_bonds": ["C–H 1.10 Å, order 0.95"], "charges_e": ["Cu +0.65", "C -0.11"], "dipole_D": 0.0, "symmetry_number": 4}, "NH2": {"spin": "doublet", "dipole_D": 1.95, "symmetry_number": 2}, "Cu(CH3C(O)CHC(CH2)O)(acac)": {"spin": "triplet", "other_spins_over_it_kJ_mol": {"singlet, as one determinant that mixes spins (⟨S²⟩ is 1.02 in ωB97M-V), so the pure spin's gap can be twice this": {"ωB97M-V": 1.7, "PW6B95-D3(BJ)": 2.4, "PBE0-D3(BJ)": 1.9, "r²SCAN-D4": 2.9}}, "charges_e": ["Cu +0.65"], "dipole_D": 0.5, "symmetry_number": 1}, "NH3": {"spin": "singlet", "reacting_bonds": ["N–H 1.01 Å, order 1.00"], "charges_e": ["N -0.33"], "dipole_D": 1.7, "symmetry_number": 3}}, "reaction_enthalpy_at_298_K_kJ_mol": {"ωB97M-V": -51.1, "PW6B95-D3(BJ)": -56.2, "PBE0-D3(BJ)": -54.5, "r²SCAN-D4": -57.7, "range": "6.6 kJ/mol, 12% of their mean size", "signs": "agree"}, "of_which_zero_point_kJ_mol": 5.2, "reaction_entropy_at_298_K_J_mol_K": 3.6, "ωB97M-V_reaction_free_energy_at_1_bar_kJ_mol": {"100 °C": -52.7, "200 °C": -53.4, "300 °C": -54.2, "400 °C": -55.1}, "paths": [{"whole_spin": "triplet", "tries": 224, "path": "The lowest found. A lower one may exist.", "stages": [{"saddle_between": "the reactants' complex and the products' complex, by descents on the potential, whose saddle is like this one", "imaginary_mode_cm-1": "1818i", "enthalpy_over_the_free_reactants_at_298_K_kJ_mol": {"ωB97M-V": 27.6, "PW6B95-D3(BJ)": 17.6, "PBE0-D3(BJ)": 10.1, "r²SCAN-D4": 1.9, "range": "25.7 kJ/mol, 180% of their mean size", "signs": "too near zero to tell"}, "of_which_zero_point_kJ_mol": -0.9, "entropy_at_298_K_J_mol_K": -135.6, "parting": ["C–H 1.30 Å, order 0.57"], "forming": ["N–H 1.29 Å, order 0.50"], "other_bonds_between_the_two": ["C–N 2.56 Å, order 0.13"], "charge_on_the_first_reactants_atoms_e": 0.03, "spin_on_them": 1.44, "structure_Å": "Cu 0.00 0.00 0.00; C 2.60 -1.77 2.82; H 3.43 -1.97 2.13; H 2.85 -0.85 3.37; H 2.50 -2.61 3.53; C 1.34 -1.53 2.02; O 1.40 -0.57 1.20; C 0.22 -2.36 2.23; H 0.29 -3.15 2.97; C -0.99 -2.22 1.52; C -2.14 -3.15 1.82; H -1.90 -3.88 2.60; H -2.42 -3.68 0.89; H -3.01 -2.55 2.12; O -1.22 -1.35 0.62; C -2.23 1.32 -3.33; H -3.19 1.48 -2.82; H -2.28 0.34 -3.82; H -2.08 2.10 -4.09; C -1.13 1.29 -2.30; O -1.25 0.39 -1.41; C -0.08 2.22 -2.37; H -0.08 2.94 -3.19; C 0.96 2.29 -1.43; C 2.03 3.31 -1.59; H 2.29 3.81 -0.64; H 1.93 3.99 -2.44; H 3.08 2.58 -1.85; O 1.10 1.51 -0.43; N 4.05 1.74 -1.71; H 4.71 2.31 -1.16; H 3.62 1.13 -1.00"}], "lowest_complexes_found": [{"what": "the products' complex", "enthalpy_over_the_free_reactants_at_298_K_kJ_mol": {"ωB97M-V": -85.1, "PW6B95-D3(BJ)": -84.5, "PBE0-D3(BJ)": -86.3, "r²SCAN-D4": -89.6, "range": "5.1 kJ/mol, 6% of their mean size", "signs": "agree"}, "entropy_at_298_K_J_mol_K": -117.9, "parting": ["C–H 5.44 Å, order 0.00"], "forming": ["N–H 1.01 Å, order 0.99"], "other_bonds_between_the_two": ["Cu–N 2.33 Å, order 0.17"], "charge_on_the_first_reactants_atoms_e": 0.02, "spin_on_them": 2.0}, {"what": "the reactants' complex", "enthalpy_over_the_free_reactants_at_298_K_kJ_mol": {"ωB97M-V": -16.8, "PW6B95-D3(BJ)": -16.3, "PBE0-D3(BJ)": -17.5, "r²SCAN-D4": -16.6, "range": "1.2 kJ/mol, 7% of their mean size", "signs": "agree"}, "entropy_at_298_K_J_mol_K": -98.4, "parting": ["C–H 1.10 Å, order 0.95"], "forming": ["N–H 3.00 Å, order 0.00"], "charge_on_the_first_reactants_atoms_e": 0.06, "spin_on_them": 1.0}]}], "rates": {"°C": [100, 200, 300, 400], "log10_rate_constant_cm3_per_molecule_and_s": {"ωB97M-V": [-16.4, -15.8, -15.4, -15.0], "PW6B95-D3(BJ)": [-15.2, -14.8, -14.5, -14.2], "PBE0-D3(BJ)": [-14.3, -14.0, -13.8, -13.6], "r²SCAN-D4": [-13.4, -13.3, -13.2, -13.1], "range": [3.0, 2.5, 2.2, 1.9]}, "ωB97M-V_log10_chance_per_collision": [-7.2, -6.6, -6.2, -5.8], "ωB97M-V_limited_at_300_°C_by": "a saddle", "ωB97M-V_tunnelling_factor_at_the_highest_saddle": [9.0, 3.8, 2.5, 1.9]}, "run_times": ["search over shapes, conformers and spins, with the learned potential OrbMol-v2, 2 runs (28 to 29 atoms): 70 to 110 s each on 16 vCPUs (AMD EPYC, Intel Xeon).", "ωB97X-D3(BJ) relaxations and vibrations, and single points in four functionals, in PySCF, 2 runs (28 to 29 atoms): 5,651 to 11,018 s each on 16 vCPUs (AMD EPYC).", "search over shapes, conformers and spins, with the learned potential OrbMol-v2, 2 runs (3 to 4 atoms): 9 to 12 s each on 4 vCPUs (AMD EPYC).", "ωB97X-D3(BJ) relaxations and vibrations, and single points in four functionals, in PySCF, 2 runs (3 to 4 atoms): 12 to 16 s each on 4 vCPUs (AMD EPYC).", "search for a reaction's path, with the learned potential OrbMol-v2, 2 runs (32 atoms): 720 to 757 s each on 16 vCPUs (Intel Xeon).", "ωB97X-D3(BJ) saddle search and vibrations, and single points in four functionals, in PySCF (32 atoms): 10,986 s on 16 vCPUs (Intel Xeon).", "ωB97X-D3(BJ) relaxation of a complex, its vibrations, and single points in four functionals, in PySCF, 2 runs (32 atoms): 9,989 to 12,382 s each on 16 vCPUs (AMD EPYC, Intel Xeon)."]}